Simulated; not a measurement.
{"reaction": "Cu(Me-amd) + O → Cu(CH3NC(CH3)NCH2) + OH", "what": "Abstraction in the gas: O takes H from C.", "abbreviations": {"Me-amd": "N,N'-dimethylacetamidinate, C4H9N2"}, "about": "One reaction of two uncharged molecules in the gas. The first is a precursor for atomic layer or chemical vapour deposition, a fragment of one or the product of its earlier exchanges, and the other a co-reactant, etchant, by-product or radical that it may meet. Such reactions run where doses overlap, and are only analogues of those on a surface. The reaction was listed by rule, so the same pair may react faster in another way, and its molecules may never have been made. Each is taken as a monomer, though some, such as BH3 and many of Al's, dimerise. Formulas show which atoms are joined, and no multiple bonds.", "method": {"program": "PySCF 2.15.1, in Gaussian basis sets with density fitting. Elements beyond Kr have scalar-relativistic core potentials, and lighter ones no relativity.", "search": "The learned potential OrbMol-v2 searched each molecule's shapes, conformers and spins. It sought the path from random guesses with the bonds half made, and by drawing the free molecules together, and followed each saddle down on both sides. Isomers of one complex are taken to interconvert freely.", "structures": "The lowest few forms of each molecule and the lowest path's saddles were relaxed in ωB97X-D3(BJ), in def2-TZVP with def2-SVP on C and H. So were that path's intermediates, and the reactants' complex and the deepest one where the potential binds them by over 34 kJ/mol, in one whole spin. That functional also gave the harmonic vibrations (by finite differences), the dipoles, the Mayer bond orders and the Hirshfeld charges, whose free atoms are spherical, spin-restricted Hartree–Fock ones.", "energies": "Single points on those structures in def2-TZVPD, with no counterpoise correction. ωB97M-V is the main method, and each molecule has the spin that is lowest in it. Open shells are unrestricted, and so is a singlet saddle, pair's complex or molecule with a partly filled d shell, where ωB97X-D3(BJ) finds that lower. Those states were tested for stability only in that functional, from which the others start. The d⁰ molecules of Cr, Ru and Os were tested too, unless a doubt says otherwise, but are taken as open shells only where all four functionals prefer that by 8 kJ/mol or more, since exact exchange favours it. Other singlet molecules are restricted and untested. r²SCAN has no exact exchange, and usually puts barriers too low. Spin–orbit coupling is left out, but for the levels of free O, OH and halogen atoms, which are from separate first-order PBE0 runs in our DFT code.", "CCSD(T)": "On restricted Hartree–Fock orbitals with a frozen core, in def2-TZVPP, plus MP2's change on going to def2-QZVPP. It isn't extrapolated to a complete basis. Transition metals' outer s and p shells, and the d shells of Ga to Br and In to I, are correlated in these valence bases with no counterpoise correction, which overbinds their saddles and complexes (by up to 26 kJ/mol, or 39%, in a few tests in MP2).", "thermal_terms": "Ideal gases at 1 bar, of rigid rotors with unscaled harmonic vibrations, each in one conformer. The entropy of modes under about 100 cm⁻¹ is damped by Grimme's formula. All the methods share these terms.", "rates": "Transition-state theory from the free reactants over each saddle, with Eckart's tunnelling. That is in series with their meeting, as hard spheres 5 Å across, and with the products' parting, by detailed balance with such a meeting (or for a single product, with its falling apart at kT/h). They're forward rates, in the limit of high pressure, with any complex in a steady state. An error of 10 kJ/mol changes one eightfold at 300 °C. The shared entropies' error can be tenfold too, and isn't in the spread."}, "known_errors": ["Against measurements on small molecules, ωB97M-V missed three of our five marks. Its reaction enthalpies are off by 7 kJ/mol on average (8%) in 27 cases with no transition metal, which passed, and by 20 (24%) in 14 with one, which missed. Its 16 rates of abstraction are off threefold on average, which passed. Its 12 other rates are off twentyfold, and their changes between like cases by 106%, which missed. The worst are its only two of transition metals: Ti(NMe2)4 with NH3 is ten million times too slow, for no known reason, and Fe(CO)4 with H2, which changes spin, 20,000 times too fast. Its 20 activation energies are off by 7 kJ/mol (42%), which missed. In that order CCSD(T), which lacks that Ti case, is off by 6%, 16%, elevenfold, eightfold and 21%. Four more cases have no calculated rate. Nearly all the rates are of silanes and germanes, and none is of Mo, W, Ru, Rh or Ir, nor of an exchange between centres, a silylation, an addition to an oxo or a transfer of O.", "In 47 random cases with a rate, most of them small, a separate search from other random starts gave one over ten times higher in 1 (2%), by 300,000 times, and over ten times lower in 2.", "DFT refines only the potential's lowest saddle for a stage, unless that fails. "], "molecules": {"Cu(Me-amd)": {"spin": "singlet", "reacting_bonds": ["C–H 1.10 Å, order 0.97"], "charges_e": ["Cu +0.38", "C -0.08"], "dipole_D": 0.59, "symmetry_number": 1}, "O": {"spin": "triplet", "dipole_D": 0.0, "symmetry_number": 1}, "Cu(CH3NC(CH3)NCH2)": {"spin": "doublet", "charges_e": ["Cu +0.34"], "dipole_D": 2.7, "symmetry_number": 1}, "OH": {"spin": "doublet", "reacting_bonds": ["O–H 0.98 Å, order 0.99"], "charges_e": ["O -0.17"], "dipole_D": 1.75, "symmetry_number": 1}}, "reaction_enthalpy_at_298_K_kJ_mol": {"ωB97M-V": -94.7, "PW6B95-D3(BJ)": -105.1, "PBE0-D3(BJ)": -111.2, "r²SCAN-D4": -145.7, "CCSD(T)": -92.4, "range": "53.3 kJ/mol, 49% of their mean size", "signs": "agree"}, "of_which_zero_point_kJ_mol": -9.6, "reaction_entropy_at_298_K_J_mol_K": 12.8, "ωB97M-V_reaction_free_energy_at_1_bar_kJ_mol": {"100 °C": -99.8, "200 °C": -101.7, "300 °C": -103.7, "400 °C": -105.8}, "paths": [{"whole_spin": "triplet", "tries": 176, "path": "The lowest found. A lower one may exist.", "stages": [{"saddle_between": "the reactants' complex and the products' complex, by descents on the potential, whose saddle is like this one", "imaginary_mode_cm-1": "1806i", "enthalpy_over_the_free_reactants_at_298_K_kJ_mol": {"ωB97M-V": -157.0, "PW6B95-D3(BJ)": -173.5, "PBE0-D3(BJ)": -185.9, "r²SCAN-D4": -251.4, "range": "94.4 kJ/mol, 49% of their mean size", "signs": "agree"}, "of_which_zero_point_kJ_mol": -8.4, "entropy_at_298_K_J_mol_K": -142.0, "parting": ["C–H 1.31 Å, order 0.60"], "forming": ["O–H 1.28 Å, order 0.41"], "other_bonds_between_the_two": ["Cu–O 1.80 Å, order 0.96"], "charge_on_the_first_reactants_atoms_e": 0.43, "spin_on_them": 1.28, "structure_Å": "Cu 0.00 0.00 0.00; C -2.54 -2.01 0.53; H -2.05 -2.56 1.35; H -2.54 -2.66 -0.36; H -3.58 -1.82 0.83; N -1.82 -0.76 0.30; C -2.26 0.12 -0.57; C -3.48 -0.04 -1.42; H -3.66 0.85 -2.03; H -4.36 -0.21 -0.77; H -3.38 -0.92 -2.07; N -1.45 1.21 -0.62; C -0.95 1.79 -1.82; H 0.29 1.37 -1.80; H -1.42 1.46 -2.76; H -0.83 2.88 -1.75; O 1.19 0.78 -1.11"}], "lowest_complexes_found": [{"what": "the products' complex", "enthalpy_over_the_free_reactants_at_298_K_kJ_mol": {"ωB97M-V": -350.9, "PW6B95-D3(BJ)": -362.7, "PBE0-D3(BJ)": -372.0, "r²SCAN-D4": -421.4, "range": "70.5 kJ/mol, 19% of their mean size", "signs": "agree"}, "entropy_at_298_K_J_mol_K": -118.2, "parting": ["C–H 5.13 Å, order 0.00"], "forming": ["O–H 0.96 Å, order 0.96"], "other_bonds_between_the_two": ["Cu–O 1.78 Å, order 1.08"], "charge_on_the_first_reactants_atoms_e": 0.49, "spin_on_them": 1.83}, {"what": "the reactants' complex", "enthalpy_over_the_free_reactants_at_298_K_kJ_mol": {"ωB97M-V": -248.4, "PW6B95-D3(BJ)": -256.1, "PBE0-D3(BJ)": -266.2, "r²SCAN-D4": -326.5, "range": "78.1 kJ/mol, 28% of their mean size", "signs": "agree"}, "entropy_at_298_K_J_mol_K": -114.7, "parting": ["C–H 1.10 Å, order 0.97"], "forming": ["O–H 4.34 Å, order 0.00"], "other_bonds_between_the_two": ["Cu–O 1.76 Å, order 1.11"], "charge_on_the_first_reactants_atoms_e": 0.36, "spin_on_them": 0.85}]}], "rates": {"°C": [100, 200, 300, 400], "log10_rate_constant_cm3_per_molecule_and_s": {"ωB97M-V": [-9.2, -9.2, -9.1, -9.1], "PW6B95-D3(BJ)": [-9.2, -9.2, -9.1, -9.1], "PBE0-D3(BJ)": [-9.2, -9.2, -9.1, -9.1], "r²SCAN-D4": [-9.2, -9.2, -9.1, -9.1], "range": [0.0, 0.0, 0.0, 0.0]}, "ωB97M-V_log10_chance_per_collision": [0.0, 0.0, 0.0, 0.0], "ωB97M-V_limited_at_300_°C_by": "the reactants' meeting, so this is only a ceiling, and the need to line up can make the real rate far lower", "ωB97M-V_tunnelling_factor_at_the_highest_saddle": [1.0, 1.0, 1.0, 1.0]}, "doubts": ["Some of these results are doubtful; see the notes after them."], "notes_on_the_results": {"doubts": ["Its highest saddle lies below the free reactants in electronic energy, where transition-state theory overstates the rate. No barrier was sought on the way into the complex before it.", "At 100 °C and 1 bar a complex's free energy in ωB97M-V is 207 kJ/mol under both the free reactants' and the products'. So once collisions have cooled it the pair can be held there, and the products may come far more slowly than this rate, which counts only free reactants."]}, "run_times": ["search over shapes, conformers and spins, with the learned potential OrbMol-v2, 3 runs (2 to 16 atoms): 9 to 63 s each on 4 vCPUs (AMD EPYC, Intel Xeon).", "ωB97X-D3(BJ) relaxations and vibrations, and single points in four functionals, in PySCF, 2 runs (15 to 16 atoms): 1,085 to 1,655 s each on 8 vCPUs (AMD EPYC).", "ωB97X-D3(BJ) relaxations and vibrations, and single points in four functionals, in PySCF, 2 runs (1 to 2 atoms): 5 to 7 s each on 4 vCPUs (AMD EPYC).", "search for a reaction's path, with the learned potential OrbMol-v2, 2 runs (17 atoms): 310 to 405 s each on 16 vCPUs (AMD EPYC, Intel Xeon).", "ωB97X-D3(BJ) saddle search and vibrations, and single points in four functionals, in PySCF (17 atoms): 2,108 s on 8 vCPUs (AMD EPYC).", "ωB97X-D3(BJ) relaxation of a complex, its vibrations, and single points in four functionals, in PySCF, 2 runs (17 atoms): 2,092 to 2,776 s each on 8 vCPUs (AMD EPYC, Intel Xeon).", "CCSD(T) in a triple-zeta basis, and MP2 in that and a quadruple-zeta one, in PySCF, 2 runs (15 to 16 atoms): 3,527 to 16,370 s each on 32 vCPUs (AMD EPYC, Intel Xeon).", "CCSD(T) in a triple-zeta basis, and MP2 in that and a quadruple-zeta one, in PySCF, 2 runs (1 to 2 atoms): 5 s each on 4 vCPUs (AMD EPYC)."]}